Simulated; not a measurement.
{"material": "C2/m CuAl(001) on Pca2₁ CoAsS(010)", "family": "metals on semiconductors and insulators", "design": {"substrate": "CoAsS", "film": "CuAl", "fit": 1}, "method": "One abrupt interface between two stoichiometric slabs in vacuum, at 0 K, with the film strained to the substrate. Indices are on the axes of each space group's standard setting. Each crystal was relaxed beforehand in r²SCAN+rVV10 in VASP. The learned potential PET-MAD ranked its faces and endings, and with D3 chose the arrangement, and but for magnetic metals and some other magnets set the film's thinning and inner displacements and each slab's far face, which DFT holds as they are. r²SCAN+rVV10 in our DFT code (PAW, 480 eV, dipole correction) relaxed up to 6 Å on each side of the interface, and the same atoms of each slab alone, for up to three pairs of endings. The values are those of the pair with the highest work of separation less the cost of its two cuts, which is the potential's less what the bare slabs gain in DFT. Band edges are those of the unstrained bulk crystals in HSE06, plus any spin–orbit shift from r²SCAN in VASP, lined up by the atoms' potentials in each slab's middle, and followed to the interface along any field there.", "check_against_measurements": {"summary": "The barriers were compared with published measurements on 249 pairs, whatever face was measured and with a pair's two barriers related by its measured gap, and were 0.45 eV off for electrons and 0.53 for holes (root mean square), with the largest misses on wide gaps. Their differences between two substrates under one metal beat predicting none, though for electrons only narrowly without the gaps of over 5 eV, but those between two metals on one substrate didn't: they were 0.44 eV off against 0.38, though 70% of those measured at 0.2 eV or more had the right sign. The works were compared with those of 62 pairs, mostly from liquid drops on ceramics or glass and then raised by 28% (the median by which the solid metals' calculated surface energies exceed their liquids' measured surface tensions), and were 0.76 J/m² too high on average, most of all on nitrides, SiC and diamond, and their differences were worse than predicting none (1.04 against 0.54 J/m²). The dipole is unchecked. Where two metals' barriers were calculated to differ by 0.65 eV or more, the measured difference was typically a third of that, so a ranking of metals is the calculation's, and may not hold in real contacts. The 25 electron barriers that were calculated at 0.6 eV or less, with 1.5 eV or more for holes, were 0.5 eV too low on average. About a fifth of the library was added after this comparison: most of its magnets, ordered alloys and semimetals, every crystal of over 24 atoms, and those with Pr, Nd or a noble gas. Eleven electron barriers with those metals, seven of them Cr's, were then 0.77 eV off, or 0.43 without Cr on BN, which was 2.2 eV too low. Three more were stopped unfinished.", "properties": {"electron barrier": {"bar": "missed, with an error in a change of substrate of 0.63 eV, against a bar of 0.40 and 1.31 for predicting no change", "least_change_taken_as_resolved": "0.65 eV"}, "hole barrier": {"bar": "missed, with an error in a change of substrate of 0.80 eV, against a bar of 0.40 and 1.71 for predicting no change", "least_change_taken_as_resolved": "0.8 eV"}}, "failed": {"a barrier's change between two metals on one substrate": "an error of 0.44 eV, against a bar of 0.40 and 0.38 for predicting no change", "work of separation": "an error in a change of 1.04 J/m², against a bar of 0.45 and 0.54 for predicting no change"}}, "known_limit": "Against measurements of liquid metals on crystals with a gap, this method's works of separation did worse than predicting no change. They are those of ideal, clean faces, and can be many times the measured ones, above all on diamond, SiC and nitrides.", "warnings": ["Nothing tests how far the two crystals would react in time, or whether this interface could be grown. Other faces, endings or oxygen contents can give very different values."], "substrate": {"formula": "CoAsS", "space_group": "Pca2_1", "lattice_lengths_A": [5.544, 5.55, 5.539], "face": "(010)", "cells_in_the_ending": 1, "outer_planes_before_relaxing": "S₂, Co₂ at 0.6 Å, As₂ at 1.3 Å, As₂ at 2.8 Å", "on_the_relaxed_bare_face": "each element's outermost atom lies at a depth of 0.0 Å for S, 0.7 Å for Co and 1.2 Å for As", "hse06_gap_eV": 1.78, "r2scan_rvv10_gap_without_spin_orbit_coupling_eV": 1.12, "spin_orbit_coupling_included": true, "bare_ionisation_energy_eV": 6.12, "bare_electron_affinity_eV": 4.33}, "film": {"formula": "CuAl", "space_group": "C2/m", "lattice_lengths_A": [11.932, 4.062, 6.834], "face": "(001)", "cells_in_the_ending": 1, "outer_planes_before_relaxing": "CuAl₂, Cu₂ at 1.3 Å, Al₂ at 2.7 Å", "on_the_relaxed_bare_face": "each element's outermost atom lies at a depth of 0.0 Å for Al and 0.0 Å for Cu", "note": "The lattice lengths are the unstrained crystal's, and the bare levels the strained film's.", "bare_work_function_eV": 3.89}, "fit": "4 cells of CuAl(001) on 3 of CoAsS(010), with [010] along [101], in 92.1 Å² and 264 atoms; the film is strained by −1.5% and −3.5% in the plane and +2.2% along its normal", "values": {"electron_barrier_eV": 0.99, "hole_barrier_eV": 0.79, "work_of_separation_J_per_m2": 1.71, "shortest_distance_across_A": 2.28, "interface_dipole_eV": -1.43}, "standard_errors": {}, "definitions": {"electron_barrier_eV": "The substrate's conduction edge less the Fermi level.", "hole_barrier_eV": "The Fermi level less the substrate's valence edge.", "work_of_separation_J_per_m2": "The energy to part the interface into two relaxed slabs, with the film still strained.", "shortest_distance_across_A": "The shortest distance between an atom of the substrate and one of the film.", "interface_dipole_eV": "How far joining raises the film's levels against the substrate's, from where a common vacuum level puts them."}, "search": ["the learned potential PET-MAD, with D3's dispersion, relaxed 64 placings of 3 pairs of endings, and has a work of separation of 2.01 J/m² for this one", "CoAsS ends, before relaxing and in one cell of its face, in S₂, Co₂ at 0.6 Å, As₂ at 1.3 Å, As₂ at 2.8 Å", "CuAl ends, before relaxing and in one cell of its face, in CuAl₂, Cu₂ at 1.3 Å, Al₂ at 2.7 Å"], "other_endings": ["in the same DFT with CuAl ending in Cu₂, Al₂ at 1.4 Å, Al at 1.7 Å, Cu₂ at 3.0 Å, which ranks 0.13 J/m² behind: electron barrier 0.81 eV, hole barrier 0.98 eV, dipole −0.68 eV and work of separation 1.57 J/m², with a bare work function of 4.46 eV for CuAl and Cu–S nearest across (its joined cell's furthest atom, of S, moved 0.26 Å)", "in the same DFT with CuAl ending in Cu₂, CuAl₂ at 1.3 Å, Cu₂ at 2.7 Å, which ranks 0.30 J/m² behind: electron barrier 0.79 eV, hole barrier 0.99 eV, dipole −0.32 eV and work of separation 1.51 J/m², with a bare work function of 4.80 eV for CuAl and Cu–S nearest across (its joined cell's furthest atom, of Cu, moved 0.26 Å)"], "bonding": "shortest distance across 2.28 Å (Cu–S, the film's atom first); contacts within 1.17 times their covalent radii and 0.7 Å of both atoms' shortest: Cu–S 2.2 per nm² at 2.28 Å, Al–S 4.3 per nm² at 2.28–2.31 Å, Al–Co 4.3 per nm² at 2.44–2.52 Å, Cu–Co 2.2 per nm² at 2.84–2.87 Å", "structure": {"cell_A": [[5.539, 5.544, 0.0], [-11.077, 5.544, 0.0], [0.0, 0.0, 51.84]], "symbols": "S S Co Co As As As As Co Co S S S S Co Co As As As As Co Co S S S S Co Co As As As As Co Co S S S S Co Co As As As As Co Co S S S S Co Co As As As As Co Co S S S S Co Co As As As As Co Co S S S S Co Co As As As As Co Co S S S S Co Co As As As As Co Co S S S S Co Co As As As As Co Co S S S S Co Co As As As As Co Co S S S S Co Co As As As As Co Co S S S S Co Co As As As As Co Co S S Cu Cu Al Al Al Cu Cu Al Cu Al Cu Cu Al Al Al Cu Cu Al Cu Al Cu Cu Al Al Al Cu Cu Al Cu Al Cu Cu Al Al Al Cu Cu Al Cu Al Cu Cu Al Al Al Cu Cu Al Cu Al Cu Cu Al Al Al Cu Cu Al Cu Al Cu Cu Al Al Al Cu Cu Al Cu Al Cu Cu Al Al Al Cu Cu Al Cu Al Cu Cu Al Al Al Cu Cu Al Cu Al Cu Cu Al Al Al Cu Cu Al Cu Al Cu Cu Al Al Al Cu Cu Al Cu Al Cu Cu Al Al Al Cu Cu Al Cu Al", "substrate_atoms": 144, "positions_from_the_learned_potential_A": [[-7.56, 4.84, 6.74], [-4.8, 9.02, 6.74], [-5.57, 10.98, 7.42], [-2.8, 8.42, 7.42], [-3.44, 6.22, 7.93], [-0.67, 7.64, 7.93], [-6.21, 4.87, 9.49], [-3.44, 8.99, 9.49], [-2.77, 5.59, 10.19], [-5.54, 8.27, 10.19], [-4.86, 6.21, 10.78], [-2.09, 7.65, 10.78], [-7.64, 4.89, 12.23], [-4.87, 8.97, 12.23], [-5.54, 11.06, 12.84], [-2.77, 8.34, 12.84], [-3.42, 6.21, 13.56], [-0.65, 7.65, 13.56], [-6.19, 4.88, 15.01], [-3.42, 8.98, 15.01], [-2.77, 5.57, 15.72], [-5.54, 8.29, 15.72], [-4.87, 6.2, 16.34], [-2.1, 7.66, 16.34], [-7.64, 4.89, 17.78], [-4.87, 8.97, 17.78], [-5.54, 11.06, 18.39], [-2.77, 8.34, 18.39], [-3.42, 6.21, 19.11], [-0.65, 7.65, 19.11], [-6.19, 4.88, 20.56], [-3.42, 8.98, 20.56], [-2.77, 5.57, 21.27], [-5.54, 8.29, 21.27], [-4.87, 6.2, 21.89], [-2.1, 7.66, 21.89], [-7.64, 4.89, 23.34], [-4.87, 8.97, 23.33], [-5.54, 11.04, 23.94], [-2.77, 8.37, 23.94], [-3.43, 6.22, 24.63], [-0.66, 7.64, 24.64], [-6.2, 4.84, 26.2], [-3.42, 9.03, 26.2], [-2.75, 5.63, 26.79], [-5.51, 8.24, 26.78], [-4.76, 6.25, 27.39], [-2.02, 7.62, 27.41], [3.51, 4.84, 6.74], [0.74, 3.47, 6.74], [-0.03, 5.44, 7.42], [2.74, 2.87, 7.42], [-8.97, 6.22, 7.93], [-6.21, 7.64, 7.93], [-6.21, 10.41, 9.49], [2.1, 3.44, 9.49], [-8.31, 5.59, 10.19], [-0.01, 2.73, 10.19], [-10.4, 6.21, 10.78], [-7.63, 7.65, 10.78], [3.44, 4.89, 12.23], [0.67, 3.43, 12.23], [0.0, 5.52, 12.84], [2.77, 2.8, 12.84], [-8.96, 6.21, 13.56], [-6.19, 7.65, 13.56], [-6.19, 10.42, 15.01], [2.12, 3.44, 15.01], [-8.3, 5.57, 15.72], [0.0, 2.74, 15.72], [-10.41, 6.2, 16.34], [-7.64, 7.66, 16.34], [3.44, 4.89, 17.78], [0.67, 3.43, 17.78], [0.0, 5.52, 18.39], [2.77, 2.8, 18.39], [-8.96, 6.21, 19.11], [-6.19, 7.65, 19.11], [-6.19, 10.42, 20.56], [2.12, 3.44, 20.56], [-8.3, 5.57, 21.27], [0.0, 2.74, 21.27], [-10.41, 6.2, 21.89], [-7.64, 7.66, 21.89], [3.45, 4.89, 23.33], [0.67, 3.43, 23.33], [-0.01, 5.5, 23.93], [2.77, 2.82, 23.92], [-8.95, 6.22, 24.64], [-6.19, 7.64, 24.62], [-6.19, 10.37, 26.18], [2.11, 3.47, 26.14], [-8.27, 5.63, 26.82], [0.02, 2.7, 26.77], [-10.3, 6.24, 27.36], [-7.53, 7.63, 27.35], [-2.03, 4.84, 6.74], [-4.8, 3.47, 6.74], [-5.57, 5.44, 7.42], [-2.8, 2.87, 7.42], [2.1, 6.22, 7.93], [-0.67, 2.1, 7.93], [-0.67, 4.87, 9.49], [-3.44, 3.44, 9.49], [2.76, 5.59, 10.19], [-0.01, 8.27, 10.19], [0.68, 6.21, 10.78], [-2.09, 2.11, 10.78], [-2.1, 4.89, 12.23], [-4.87, 3.43, 12.23], [-5.54, 5.52, 12.84], [-2.77, 2.8, 12.84], [2.12, 6.21, 13.56], [-0.65, 2.11, 13.56], [-0.65, 4.88, 15.01], [-3.42, 3.44, 15.01], [2.77, 5.57, 15.72], [0.0, 8.29, 15.72], [0.67, 6.2, 16.34], [-2.1, 2.12, 16.34], [-2.1, 4.89, 17.78], [-4.87, 3.43, 17.78], [-5.54, 5.52, 18.39], [-2.77, 2.8, 18.39], [2.12, 6.21, 19.11], [-0.65, 2.11, 19.11], [-0.65, 4.88, 20.56], [-3.42, 3.44, 20.56], [2.77, 5.57, 21.27], [0.0, 8.29, 21.27], [0.67, 6.2, 21.89], [-2.1, 2.12, 21.89], [-2.1, 4.89, 23.33], [-4.87, 3.42, 23.34], [-5.54, 5.5, 23.93], [-2.78, 2.82, 23.95], [2.12, 6.21, 24.63], [-0.65, 2.1, 24.63], [-0.67, 4.83, 26.17], [-3.45, 3.49, 26.21], [2.77, 5.6, 26.77], [0.01, 8.24, 26.82], [0.75, 6.24, 27.32], [-2.01, 2.06, 27.32], [-4.03, 10.01, 45.1], [-6.56, 9.77, 45.04], [-2.48, 8.46, 43.88], [-5.18, 8.39, 43.75], [-10.83, 5.72, 43.44], [-3.97, 7.18, 42.13], [-3.72, 9.7, 42.11], [3.45, 5.3, 40.85], [-10.77, 5.67, 40.81], [-5.6, 8.82, 40.8], [-3.99, 7.2, 39.53], [-3.74, 9.73, 39.45], [-10.75, 5.63, 38.2], [-2.44, 8.42, 37.97], [-5.21, 8.43, 37.73], [-6.67, 9.88, 36.48], [-0.88, 1.32, 36.41], [-10.36, 5.26, 35.12], [-5.18, 8.39, 35.1], [-2.77, 8.76, 35.08], [-6.7, 9.91, 33.8], [-0.9, 1.34, 33.75], [-5.14, 8.31, 32.5], [-10.64, 5.54, 32.31], [-2.39, 8.39, 32.03], [-3.84, 9.82, 30.73], [-6.36, 9.56, 30.77], [-4.98, 8.26, 29.14], [-5.02, 5.62, 29.56], [0.08, 0.36, 29.51], [1.51, 7.23, 45.1], [-1.02, 7.0, 45.04], [3.06, 5.69, 43.88], [0.36, 5.62, 43.75], [-5.29, 2.95, 43.44], [1.57, 4.41, 42.13], [1.82, 6.93, 42.11], [-2.09, 8.07, 40.85], [-5.23, 2.9, 40.81], [-0.07, 6.05, 40.8], [1.55, 4.42, 39.53], [1.8, 6.96, 39.45], [-5.21, 2.86, 38.2], [3.1, 5.65, 37.97], [0.33, 5.66, 37.73], [-1.13, 7.11, 36.48], [-6.42, 4.1, 36.41], [-4.82, 2.48, 35.12], [0.36, 5.62, 35.1], [2.76, 5.98, 35.08], [-1.17, 7.14, 33.77], [-6.44, 4.11, 33.74], [0.4, 5.56, 32.53], [-5.15, 2.81, 32.25], [3.15, 5.61, 32.05], [1.69, 7.03, 30.8], [-0.8, 6.79, 30.74], [0.79, 5.21, 29.37], [0.48, 2.82, 29.54], [-5.36, 3.09, 29.25], [-6.8, 7.23, 45.1], [-9.33, 7.0, 45.04], [-5.25, 5.69, 43.88], [-7.95, 5.62, 43.75], [-8.06, 8.5, 43.44], [-6.74, 4.41, 42.13], [-6.49, 6.93, 42.11], [0.68, 2.52, 40.85], [-8.0, 8.44, 40.81], [-8.37, 6.05, 40.8], [-6.76, 4.42, 39.53], [-6.51, 6.96, 39.45], [-7.98, 8.4, 38.2], [-5.21, 5.65, 37.97], [-7.98, 5.66, 37.73], [-9.44, 7.11, 36.48], [1.89, 4.1, 36.41], [-7.59, 8.03, 35.12], [-7.95, 5.62, 35.1], [-5.54, 5.98, 35.08], [-9.46, 7.14, 33.79], [1.87, 4.11, 33.76], [-7.88, 5.58, 32.51], [-7.91, 8.36, 32.27], [-5.18, 5.58, 32.01], [-6.61, 7.05, 30.76], [-9.11, 6.8, 30.79], [-7.62, 5.23, 29.2], [-2.42, 8.2, 29.58], [2.88, 3.09, 29.34], [-1.26, 4.46, 45.1], [-3.79, 4.23, 45.04], [0.29, 2.91, 43.88], [-2.41, 2.85, 43.75], [-2.52, 5.72, 43.44], [-1.2, 1.63, 42.13], [-0.95, 4.16, 42.11], [-4.86, 5.3, 40.85], [-2.46, 5.67, 40.81], [-2.83, 3.27, 40.8], [-1.22, 1.65, 39.53], [-0.97, 4.19, 39.45], [-2.44, 5.63, 38.2], [0.33, 2.87, 37.97], [-2.44, 2.89, 37.73], [-3.9, 4.33, 36.48], [-3.65, 6.87, 36.41], [-2.05, 5.26, 35.12], [-2.41, 2.85, 35.1], [-0.0, 3.21, 35.08], [-3.93, 4.38, 33.78], [-3.67, 6.88, 33.75], [-2.37, 2.82, 32.54], [-2.42, 5.64, 32.17], [0.38, 2.8, 32.05], [-1.04, 4.29, 30.8], [-3.57, 4.0, 30.72], [-1.96, 2.39, 29.57], [3.2, 5.49, 29.55], [-2.41, 5.54, 29.16]], "relaxed_positions_A": [[-7.56, 4.84, 6.74], [-4.8, 9.02, 6.74], [-5.57, 10.98, 7.42], [-2.8, 8.42, 7.42], [-3.44, 6.22, 7.93], [-0.67, 7.64, 7.93], [-6.21, 4.87, 9.49], [-3.44, 8.99, 9.49], [-2.77, 5.59, 10.19], [-5.54, 8.27, 10.19], [-4.86, 6.21, 10.78], [-2.09, 7.65, 10.78], [-7.64, 4.89, 12.23], [-4.87, 8.97, 12.23], [-5.54, 11.06, 12.84], [-2.77, 8.34, 12.84], [-3.42, 6.21, 13.56], [-0.65, 7.65, 13.56], [-6.19, 4.88, 15.01], [-3.42, 8.98, 15.01], [-2.77, 5.57, 15.72], [-5.54, 8.29, 15.72], [-4.87, 6.2, 16.34], [-2.1, 7.66, 16.34], [-7.64, 4.89, 17.78], [-4.87, 8.97, 17.78], [-5.54, 11.06, 18.39], [-2.77, 8.34, 18.39], [-3.42, 6.21, 19.11], [-0.65, 7.65, 19.11], [-6.19, 4.88, 20.56], [-3.42, 8.98, 20.56], [-2.77, 5.57, 21.27], [-5.54, 8.29, 21.27], [-4.87, 6.2, 21.89], [-2.1, 7.66, 21.89], [-7.64, 4.89, 23.33], [-4.87, 8.97, 23.33], [-5.54, 11.05, 23.95], [-2.77, 8.36, 23.95], [-3.43, 6.23, 24.63], [-0.66, 7.64, 24.64], [-6.2, 4.82, 26.19], [-3.42, 9.03, 26.2], [-2.75, 5.62, 26.78], [-5.51, 8.24, 26.79], [-4.77, 6.24, 27.38], [-2.03, 7.62, 27.39], [3.51, 4.84, 6.74], [0.74, 3.47, 6.74], [-0.03, 5.44, 7.42], [2.74, 2.87, 7.42], [-8.97, 6.22, 7.93], [-6.21, 7.64, 7.93], [-6.21, 10.41, 9.49], [2.1, 3.44, 9.49], [-8.31, 5.59, 10.19], [-0.01, 2.73, 10.19], [-10.4, 6.21, 10.78], [-7.63, 7.65, 10.78], [3.44, 4.89, 12.23], [0.67, 3.43, 12.23], [0.0, 5.52, 12.84], [2.77, 2.8, 12.84], [-8.96, 6.21, 13.56], [-6.19, 7.65, 13.56], [-6.19, 10.42, 15.01], [2.12, 3.44, 15.01], [-8.3, 5.57, 15.72], [0.0, 2.74, 15.72], [-10.41, 6.2, 16.34], [-7.64, 7.66, 16.34], [3.44, 4.89, 17.78], [0.67, 3.43, 17.78], [0.0, 5.52, 18.39], [2.77, 2.8, 18.39], [-8.96, 6.21, 19.11], [-6.19, 7.65, 19.11], [-6.19, 10.42, 20.56], [2.12, 3.44, 20.56], [-8.3, 5.57, 21.27], [0.0, 2.74, 21.27], [-10.41, 6.2, 21.89], [-7.64, 7.66, 21.89], [3.44, 4.89, 23.33], [0.67, 3.43, 23.32], [-0.01, 5.5, 23.94], [2.77, 2.81, 23.93], [-8.95, 6.21, 24.63], [-6.19, 7.63, 24.62], [-6.19, 10.37, 26.18], [2.11, 3.47, 26.13], [-8.27, 5.62, 26.82], [0.02, 2.71, 26.77], [-10.3, 6.24, 27.33], [-7.54, 7.63, 27.33], [-2.03, 4.84, 6.74], [-4.8, 3.47, 6.74], [-5.57, 5.44, 7.42], [-2.8, 2.87, 7.42], [2.1, 6.22, 7.93], [-0.67, 2.1, 7.93], [-0.67, 4.87, 9.49], [-3.44, 3.44, 9.49], [2.76, 5.59, 10.19], [-0.01, 8.27, 10.19], [0.68, 6.21, 10.78], [-2.09, 2.11, 10.78], [-2.1, 4.89, 12.23], [-4.87, 3.43, 12.23], [-5.54, 5.52, 12.84], [-2.77, 2.8, 12.84], [2.12, 6.21, 13.56], [-0.65, 2.11, 13.56], [-0.65, 4.88, 15.01], [-3.42, 3.44, 15.01], [2.77, 5.57, 15.72], [0.0, 8.29, 15.72], [0.67, 6.2, 16.34], [-2.1, 2.12, 16.34], [-2.1, 4.89, 17.78], [-4.87, 3.43, 17.78], [-5.54, 5.52, 18.39], [-2.77, 2.8, 18.39], [2.12, 6.21, 19.11], [-0.65, 2.11, 19.11], [-0.65, 4.88, 20.56], [-3.42, 3.44, 20.56], [2.77, 5.57, 21.27], [0.0, 8.29, 21.27], [0.67, 6.2, 21.89], [-2.1, 2.12, 21.89], [-2.1, 4.89, 23.33], [-4.87, 3.42, 23.34], [-5.54, 5.5, 23.94], [-2.77, 2.81, 23.96], [2.11, 6.21, 24.63], [-0.65, 2.1, 24.62], [-0.68, 4.84, 26.15], [-3.45, 3.5, 26.2], [2.78, 5.6, 26.79], [0.0, 8.24, 26.82], [0.74, 6.23, 27.32], [-2.02, 2.07, 27.3], [-3.99, 9.99, 45.17], [-6.53, 9.76, 45.11], [-2.45, 8.44, 43.95], [-5.15, 8.38, 43.82], [-10.8, 5.71, 43.51], [-3.93, 7.16, 42.2], [-3.68, 9.69, 42.18], [3.48, 5.28, 40.91], [-10.74, 5.66, 40.87], [-5.57, 8.81, 40.87], [-3.96, 7.18, 39.59], [-3.71, 9.72, 39.51], [-10.71, 5.62, 38.27], [-2.4, 8.4, 38.03], [-5.18, 8.42, 37.8], [-6.64, 9.86, 36.55], [-0.85, 1.31, 36.47], [-10.32, 5.24, 35.19], [-5.15, 8.38, 35.17], [-2.74, 8.74, 35.15], [-6.67, 9.9, 33.88], [-0.89, 1.34, 33.79], [-5.11, 8.31, 32.5], [-10.64, 5.55, 32.32], [-2.36, 8.37, 32.05], [-3.81, 9.83, 30.77], [-6.34, 9.56, 30.77], [-4.92, 8.21, 29.19], [-5.04, 5.63, 29.55], [0.12, 0.34, 29.5], [1.54, 7.22, 45.17], [-0.99, 6.98, 45.11], [3.09, 5.67, 43.95], [0.39, 5.61, 43.82], [-5.26, 2.94, 43.51], [1.6, 4.39, 42.2], [1.85, 6.91, 42.18], [-2.06, 8.06, 40.91], [-5.2, 2.88, 40.87], [-0.03, 6.03, 40.87], [1.58, 4.41, 39.59], [1.83, 6.95, 39.51], [-5.17, 2.85, 38.27], [3.13, 5.63, 38.03], [0.36, 5.65, 37.8], [-1.1, 7.09, 36.55], [-6.39, 4.08, 36.47], [-4.78, 2.47, 35.19], [0.39, 5.6, 35.17], [2.8, 5.97, 35.15], [-1.13, 7.13, 33.84], [-6.43, 4.11, 33.77], [0.44, 5.56, 32.54], [-5.13, 2.82, 32.27], [3.18, 5.61, 32.1], [1.72, 7.04, 30.83], [-0.77, 6.79, 30.76], [0.8, 5.23, 29.39], [0.51, 2.81, 29.59], [-5.36, 3.11, 29.25], [-6.76, 7.22, 45.17], [-9.3, 6.98, 45.11], [-5.22, 5.67, 43.95], [-7.92, 5.61, 43.82], [-8.03, 8.48, 43.51], [-6.7, 4.39, 42.2], [-6.45, 6.91, 42.18], [0.71, 2.51, 40.91], [-7.97, 8.43, 40.87], [-8.34, 6.03, 40.87], [-6.73, 4.41, 39.59], [-6.48, 6.95, 39.51], [-7.94, 8.39, 38.27], [-5.17, 5.63, 38.03], [-7.94, 5.65, 37.8], [-9.41, 7.09, 36.55], [1.92, 4.08, 36.47], [-7.55, 8.01, 35.19], [-7.92, 5.6, 35.17], [-5.51, 5.97, 35.15], [-9.43, 7.13, 33.86], [1.88, 4.11, 33.81], [-7.85, 5.57, 32.52], [-7.9, 8.38, 32.27], [-5.14, 5.58, 32.03], [-6.6, 7.05, 30.8], [-9.09, 6.8, 30.8], [-7.59, 5.23, 29.21], [-2.38, 8.21, 29.56], [2.94, 3.06, 29.34], [-1.22, 4.45, 45.17], [-3.76, 4.21, 45.11], [0.32, 2.9, 43.95], [-2.38, 2.83, 43.82], [-2.49, 5.71, 43.51], [-1.16, 1.62, 42.2], [-0.92, 4.14, 42.18], [-4.83, 5.28, 40.91], [-2.43, 5.66, 40.87], [-2.8, 3.26, 40.87], [-1.19, 1.64, 39.59], [-0.94, 4.17, 39.51], [-2.4, 5.62, 38.27], [0.36, 2.86, 38.03], [-2.41, 2.88, 37.8], [-3.87, 4.32, 36.55], [-3.62, 6.86, 36.47], [-2.01, 5.24, 35.19], [-2.38, 2.83, 35.17], [0.03, 3.2, 35.15], [-3.9, 4.37, 33.85], [-3.66, 6.89, 33.78], [-2.35, 2.81, 32.56], [-2.38, 5.61, 32.23], [0.4, 2.8, 32.11], [-1.01, 4.28, 30.81], [-3.55, 4.0, 30.73], [-1.95, 2.4, 29.56], [3.22, 5.49, 29.59], [-2.45, 5.62, 29.2]], "largest_force_eV_per_A": 0.014}, "run_times": ["structure search with the learned potential PET-MAD and D3 (264 atoms): 787 s on 16 vCPUs (AMD EPYC).", "r²SCAN+rVV10 potentials and edges of a bulk crystal in our DFT code (12 atoms): 11 s on 16 vCPUs (Intel Xeon).", "HSE06 band edges of a bulk crystal in our DFT code (12 atoms): 16 s on 16 vCPUs (AMD EPYC).", "r²SCAN+rVV10 relaxation of a slab in our DFT code, 7 runs (120 to 264 atoms): 105 to 2,600 s each on 16 vCPUs (AMD EPYC).", "r²SCAN+rVV10 single point of a slab in our DFT code, 3 runs (264 atoms): 476 to 822 s each on 60 vCPUs (AMD EPYC, Intel Xeon).", "r²SCAN+rVV10 single point of a slab in our DFT code, 4 runs (120 to 144 atoms): 125 to 278 s each on 16 vCPUs (AMD EPYC)."]}